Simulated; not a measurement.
{"material": "I4/mcm Mo₅Si₃(100) on P2₁3 RuSi(100)", "family": "metals on semiconductors and insulators", "design": {"substrate": "RuSi", "film": "Mo5Si3", "fit": 1}, "method": "One abrupt interface between two stoichiometric slabs in vacuum, at 0 K, with the film strained to the substrate. Indices are on the axes of each space group's standard setting. Each crystal was relaxed beforehand in r²SCAN+rVV10 in VASP. The learned potential PET-MAD ranked its faces and endings, and with D3 chose the arrangement, and but for magnetic metals and some other magnets set the film's thinning and inner displacements and each slab's far face, which DFT holds as they are. r²SCAN+rVV10 in our DFT code (PAW, 480 eV, dipole correction) relaxed up to 6 Å on each side of the interface, and the same atoms of each slab alone, for up to three pairs of endings. The values are those of the pair with the highest work of separation less the cost of its two cuts, which is the potential's less what the bare slabs gain in DFT. Band edges are those of the unstrained bulk crystals in HSE06, plus any spin–orbit shift from r²SCAN in VASP, lined up by the atoms' potentials in each slab's middle, and followed to the interface along any field there.", "check_against_measurements": {"summary": "The barriers were compared with published measurements on 249 pairs, whatever face was measured and with a pair's two barriers related by its measured gap, and were 0.45 eV off for electrons and 0.53 for holes (root mean square), with the largest misses on wide gaps. Their differences between two substrates under one metal beat predicting none, though for electrons only narrowly without the gaps of over 5 eV, but those between two metals on one substrate didn't: they were 0.44 eV off against 0.38, though 70% of those measured at 0.2 eV or more had the right sign. The works were compared with those of 62 pairs, mostly from liquid drops on ceramics or glass and then raised by 28% (the median by which the solid metals' calculated surface energies exceed their liquids' measured surface tensions), and were 0.76 J/m² too high on average, most of all on nitrides, SiC and diamond, and their differences were worse than predicting none (1.04 against 0.54 J/m²). The dipole is unchecked. Where two metals' barriers were calculated to differ by 0.65 eV or more, the measured difference was typically a third of that, so a ranking of metals is the calculation's, and may not hold in real contacts. The 25 electron barriers that were calculated at 0.6 eV or less, with 1.5 eV or more for holes, were 0.5 eV too low on average. About a fifth of the library was added after this comparison: most of its magnets, ordered alloys and semimetals, every crystal of over 24 atoms, and those with Pr, Nd or a noble gas. Eleven electron barriers with those metals, seven of them Cr's, were then 0.77 eV off, or 0.43 without Cr on BN, which was 2.2 eV too low. Three more were stopped unfinished.", "properties": {"electron barrier": {"bar": "missed, with an error in a change of substrate of 0.63 eV, against a bar of 0.40 and 1.31 for predicting no change", "least_change_taken_as_resolved": "0.65 eV"}, "hole barrier": {"bar": "missed, with an error in a change of substrate of 0.80 eV, against a bar of 0.40 and 1.71 for predicting no change", "least_change_taken_as_resolved": "0.8 eV"}}, "failed": {"a barrier's change between two metals on one substrate": "an error of 0.44 eV, against a bar of 0.40 and 0.38 for predicting no change", "work of separation": "an error in a change of 1.04 J/m², against a bar of 0.45 and 0.54 for predicting no change"}}, "known_limit": "Against measurements of liquid metals on crystals with a gap, this method's works of separation did worse than predicting no change. They are those of ideal, clean faces, and can be many times the measured ones, above all on diamond, SiC and nitrides.", "warnings": ["Nothing tests how far the two crystals would react in time, or whether this interface could be grown. Other faces, endings or oxygen contents can give very different values."], "caution": "Some of these results are doubtful; see the notes after them.", "substrate": {"formula": "RuSi", "space_group": "P2_13", "lattice_lengths_A": [4.701, 4.701, 4.701], "face": "(100)", "cells_in_the_ending": 1, "outer_planes_before_relaxing": "RuSi, RuSi at 1.1 Å, RuSi at 2.4 Å", "on_the_relaxed_bare_face": "each element's outermost atom lies at a depth of 0.0 Å for Ru and 0.0 Å for Si", "hse06_gap_eV": 0.7, "r2scan_rvv10_gap_without_spin_orbit_coupling_eV": 0.3, "spin_orbit_coupling_included": true, "bare_ionisation_energy_eV": 4.97, "bare_electron_affinity_eV": 4.27}, "film": {"formula": "Mo5Si3", "space_group": "I4/mcm", "lattice_lengths_A": [9.634, 9.634, 4.892], "face": "(100)", "cells_in_the_ending": 1, "outer_planes_before_relaxing": "Mo₂, Mo₂Si₂ at 0.7 Å, Mo₂ at 1.5 Å, Si₂ at 2.4 Å", "on_the_relaxed_bare_face": "each element's outermost atom lies at a depth of 0.0 Å for Mo and 0.2 Å for Si", "note": "The lattice lengths are the unstrained crystal's, and the bare levels the strained film's.", "bare_work_function_eV": 4.22}, "fit": "1 cell of Mo₅Si₃(100) on 2 of RuSi(100), with [001] along [010], in 44.2 Å² and 128 atoms; the film is strained by −2.4% and −3.9% in the plane and +2.3% along its normal", "values": {"electron_barrier_eV": 0.42, "hole_barrier_eV": 0.28, "work_of_separation_J_per_m2": 4.32, "shortest_distance_across_A": 2.42, "interface_dipole_eV": -0.46}, "standard_errors": {"electron_barrier_eV": 0.2, "hole_barrier_eV": 0.2, "interface_dipole_eV": 0.2}, "definitions": {"electron_barrier_eV": "The substrate's conduction edge less the Fermi level.", "hole_barrier_eV": "The Fermi level less the substrate's valence edge.", "work_of_separation_J_per_m2": "The energy to part the interface into two relaxed slabs, with the film still strained.", "shortest_distance_across_A": "The shortest distance between an atom of the substrate and one of the film.", "interface_dipole_eV": "How far joining raises the film's levels against the substrate's, from where a common vacuum level puts them.", "standard_errors": "Rough allowances for tied endings, a field in a slab, charge in r²SCAN's bands or a semimetal's gap on the k-mesh. They aren't statistical, and leave out the method's own error."}, "search": ["the learned potential PET-MAD, with D3's dispersion, relaxed 30 placings of 3 pairs of endings, and has a work of separation of 4.69 J/m² for this one", "RuSi ends, before relaxing and in one cell of its face, in RuSi, RuSi at 1.1 Å, RuSi at 2.4 Å", "Mo₅Si₃ ends, before relaxing and in one cell of its face, in Mo₂, Mo₂Si₂ at 0.7 Å, Mo₂ at 1.5 Å, Si₂ at 2.4 Å"], "other_endings": ["in the same DFT with Mo₅Si₃ ending in Mo₂, Si₂ at 1.0 Å, Mo₂ at 1.9 Å, Mo₂Si₂ at 2.7 Å, which ranks 0.65 J/m² behind: electron barrier 0.43 eV, hole barrier 0.27 eV, dipole −0.52 eV and work of separation 3.47 J/m², with a bare work function of 4.18 eV for Mo₅Si₃ and Si–Ru nearest across (its joined cell's furthest atom, of Mo, moved 0.37 Å; less sure, for charge in r²SCAN's own bands and states deep in a bare slab's gap)", "in the same DFT with Mo₅Si₃ ending in Si₂, Mo₂ at 0.5 Å, Mo₂ at 1.0 Å, Si₂ at 1.6 Å, which ranks 0.75 J/m² behind: electron barrier 0.42 eV, hole barrier 0.27 eV, dipole −0.09 eV and work of separation 3.58 J/m², with a bare work function of 4.61 eV for Mo₅Si₃ and Si–Ru nearest across (its joined cell's furthest atom, of Si, moved 0.52 Å; less sure, for states deep in a bare slab's gap)"], "bonding": "shortest distance across 2.42 Å (Si–Ru, the film's atom first); contacts within 1.17 times their covalent radii and 0.7 Å of both atoms' shortest: Si–Ru 4.5 per nm² at 2.42 Å, Mo–Si 11.3 per nm² at 2.56–3.02 Å, Mo–Ru 11.3 per nm² at 2.59–3.07 Å", "structure": {"cell_A": [[4.701, 0.0, 0.0], [0.0, 9.402, 0.0], [0.0, 0.0, 50.4]], "symbols": "Ru Si Si Ru Ru Si Si Ru Ru Si Si Ru Ru Si Si Ru Ru Si Si Ru Ru Si Si Ru Ru Si Si Ru Ru Si Si Ru Ru Si Si Ru Ru Si Si Ru Ru Si Si Ru Ru Si Si Ru Ru Si Si Ru Ru Si Si Ru Ru Si Si Ru Ru Si Si Ru Ru Si Si Ru Ru Si Si Ru Ru Si Si Ru Ru Si Si Ru Si Si Mo Mo Mo Mo Si Si Mo Mo Mo Mo Si Si Mo Mo Si Si Mo Mo Mo Mo Si Si Mo Mo Mo Mo Si Si Mo Mo Si Si Mo Mo Mo Mo Si Si Mo Mo Mo Mo Si Si Mo Mo", "substrate_atoms": 80, "positions_from_the_learned_potential_A": [[0.49, 2.01, 6.6], [2.88, 2.8, 6.63], [0.42, 4.34, 7.33], [2.85, 0.48, 7.48], [1.84, 2.91, 8.82], [4.28, 1.94, 8.82], [1.95, 0.43, 9.7], [4.15, 4.15, 9.83], [0.55, 1.79, 11.05], [2.77, 2.77, 11.21], [0.41, 4.29, 12.03], [2.92, 0.56, 12.18], [1.79, 2.92, 13.4], [4.29, 1.94, 13.55], [1.94, 0.41, 14.38], [4.14, 4.14, 14.53], [0.56, 1.79, 15.75], [2.76, 2.76, 15.9], [0.41, 4.29, 16.73], [2.92, 0.56, 16.88], [1.79, 2.92, 18.1], [4.29, 1.94, 18.25], [1.94, 0.41, 19.08], [4.14, 4.14, 19.23], [0.56, 1.79, 20.45], [2.76, 2.76, 20.6], [0.41, 4.29, 21.43], [2.92, 0.56, 21.58], [1.79, 2.92, 22.8], [4.29, 1.94, 22.95], [1.93, 0.42, 23.77], [4.14, 4.13, 23.94], [0.57, 1.81, 25.18], [2.75, 2.8, 25.35], [0.48, 4.27, 26.12], [2.89, 0.53, 26.19], [1.84, 2.76, 27.63], [4.28, 1.91, 27.55], [1.79, 0.43, 28.3], [4.2, 4.3, 28.39], [0.49, 6.71, 6.6], [2.88, 7.5, 6.63], [0.42, 9.04, 7.33], [2.85, 5.18, 7.48], [1.84, 7.62, 8.82], [4.28, 6.64, 8.82], [1.95, 5.13, 9.7], [4.15, 8.85, 9.83], [0.55, 6.49, 11.05], [2.77, 7.47, 11.21], [0.41, 8.99, 12.03], [2.92, 5.27, 12.18], [1.79, 7.62, 13.4], [4.29, 6.64, 13.55], [1.94, 5.11, 14.38], [4.14, 8.84, 14.53], [0.56, 6.49, 15.75], [2.76, 7.46, 15.9], [0.41, 8.99, 16.73], [2.92, 5.27, 16.88], [1.79, 7.62, 18.1], [4.29, 6.64, 18.25], [1.94, 5.11, 19.08], [4.14, 8.84, 19.23], [0.56, 6.49, 20.45], [2.76, 7.46, 20.6], [0.41, 8.99, 21.43], [2.92, 5.27, 21.58], [1.79, 7.62, 22.8], [4.29, 6.64, 22.95], [1.93, 5.11, 23.77], [4.15, 8.85, 23.89], [0.55, 6.49, 25.13], [2.77, 7.46, 25.24], [0.39, 8.96, 26.08], [2.87, 5.27, 26.21], [1.75, 7.55, 27.46], [4.21, 6.65, 27.9], [1.8, 5.21, 28.39], [4.15, 8.95, 28.66], [4.14, 8.04, 43.8], [1.8, 1.71, 43.79], [4.15, 5.65, 43.09], [1.8, 4.1, 43.09], [1.8, 8.87, 42.66], [4.15, 0.88, 42.66], [1.8, 6.45, 42.23], [4.15, 3.3, 42.24], [1.8, 2.29, 41.27], [4.15, 7.47, 41.28], [0.62, 4.87, 40.53], [2.97, 4.87, 40.53], [0.62, 0.18, 40.51], [2.97, 0.17, 40.51], [1.8, 7.46, 39.77], [4.15, 2.29, 39.77], [1.79, 3.28, 38.88], [4.15, 6.47, 38.88], [1.79, 0.88, 38.33], [4.15, 8.87, 38.33], [4.14, 4.17, 37.83], [1.8, 5.58, 37.83], [4.14, 1.78, 37.26], [1.8, 7.97, 37.26], [4.15, 6.99, 36.39], [1.79, 2.76, 36.39], [2.97, 0.17, 35.62], [0.62, 0.17, 35.62], [2.97, 4.88, 35.62], [0.62, 4.87, 35.62], [4.14, 2.77, 34.86], [1.8, 6.99, 34.87], [4.15, 7.98, 33.97], [1.79, 1.77, 33.96], [4.15, 5.59, 33.44], [1.8, 4.15, 33.43], [1.8, 8.88, 32.9], [4.14, 0.87, 32.91], [1.8, 6.47, 32.42], [4.15, 3.3, 32.38], [1.8, 2.3, 31.44], [4.14, 7.44, 31.48], [0.63, 4.92, 30.76], [2.96, 4.93, 30.75], [0.62, 0.17, 30.7], [2.96, 0.17, 30.68], [1.78, 7.41, 30.05], [4.16, 2.31, 30.09]], "relaxed_positions_A": [[0.49, 2.01, 6.6], [2.88, 2.8, 6.63], [0.42, 4.34, 7.33], [2.85, 0.48, 7.48], [1.84, 2.91, 8.82], [4.28, 1.94, 8.82], [1.95, 0.43, 9.7], [4.15, 4.15, 9.83], [0.55, 1.79, 11.05], [2.77, 2.77, 11.21], [0.41, 4.29, 12.03], [2.92, 0.56, 12.18], [1.79, 2.92, 13.4], [4.29, 1.94, 13.55], [1.94, 0.41, 14.38], [4.14, 4.14, 14.53], [0.56, 1.79, 15.75], [2.76, 2.76, 15.9], [0.41, 4.29, 16.73], [2.92, 0.56, 16.88], [1.79, 2.92, 18.1], [4.29, 1.94, 18.25], [1.94, 0.41, 19.08], [4.14, 4.14, 19.23], [0.56, 1.79, 20.45], [2.76, 2.76, 20.6], [0.41, 4.29, 21.43], [2.92, 0.56, 21.58], [1.79, 2.92, 22.8], [4.29, 1.94, 22.95], [1.94, 0.42, 23.78], [4.14, 4.13, 23.93], [0.57, 1.79, 25.15], [2.76, 2.79, 25.35], [0.45, 4.31, 26.14], [2.91, 0.53, 26.24], [1.81, 2.82, 27.55], [4.28, 1.91, 27.62], [1.78, 0.46, 28.36], [4.17, 4.26, 28.46], [0.49, 6.71, 6.6], [2.88, 7.5, 6.63], [0.42, 9.04, 7.33], [2.85, 5.18, 7.48], [1.84, 7.62, 8.82], [4.28, 6.64, 8.82], [1.95, 5.13, 9.7], [4.15, 8.85, 9.83], [0.55, 6.49, 11.05], [2.77, 7.47, 11.21], [0.41, 8.99, 12.03], [2.92, 5.27, 12.18], [1.79, 7.62, 13.4], [4.29, 6.64, 13.55], [1.94, 5.11, 14.38], [4.14, 8.84, 14.53], [0.56, 6.49, 15.75], [2.76, 7.46, 15.9], [0.41, 8.99, 16.73], [2.92, 5.27, 16.88], [1.79, 7.62, 18.1], [4.29, 6.64, 18.25], [1.94, 5.11, 19.08], [4.14, 8.84, 19.23], [0.56, 6.49, 20.45], [2.76, 7.46, 20.6], [0.41, 8.99, 21.43], [2.92, 5.27, 21.58], [1.79, 7.62, 22.8], [4.29, 6.64, 22.95], [1.94, 5.11, 23.79], [4.14, 8.84, 23.91], [0.56, 6.5, 25.13], [2.78, 7.46, 25.29], [0.42, 8.96, 26.1], [2.9, 5.29, 26.22], [1.74, 7.55, 27.51], [4.21, 6.62, 27.92], [1.78, 5.18, 28.4], [4.13, 8.96, 28.71], [4.12, 8.02, 43.89], [1.77, 1.68, 43.89], [4.12, 5.63, 43.19], [1.77, 4.08, 43.19], [1.77, 8.85, 42.75], [4.12, 0.86, 42.76], [1.77, 6.43, 42.33], [4.12, 3.28, 42.33], [1.77, 2.26, 41.37], [4.12, 7.44, 41.37], [0.59, 4.85, 40.62], [2.94, 4.85, 40.62], [0.59, 0.15, 40.61], [2.94, 0.15, 40.61], [1.77, 7.44, 39.86], [4.12, 2.27, 39.87], [1.76, 3.26, 38.97], [4.12, 6.45, 38.97], [1.76, 0.86, 38.43], [4.12, 8.85, 38.43], [4.11, 4.15, 37.92], [1.77, 5.56, 37.93], [4.11, 1.76, 37.36], [1.77, 7.95, 37.36], [4.12, 6.96, 36.49], [1.76, 2.74, 36.48], [2.94, 0.15, 35.71], [0.59, 0.15, 35.71], [2.94, 4.85, 35.71], [0.59, 4.85, 35.71], [4.12, 2.74, 34.89], [1.77, 6.97, 34.94], [4.12, 7.97, 34.05], [1.77, 1.73, 34.04], [4.12, 5.59, 33.51], [1.77, 4.13, 33.5], [1.76, 8.85, 32.97], [4.11, 0.86, 32.96], [1.77, 6.44, 32.48], [4.12, 3.3, 32.44], [1.77, 2.3, 31.49], [4.12, 7.41, 31.52], [0.59, 4.88, 30.8], [2.94, 4.9, 30.77], [0.6, 0.15, 30.75], [2.93, 0.14, 30.73], [1.77, 7.39, 30.09], [4.11, 2.28, 30.15]], "largest_force_eV_per_A": 0.067}, "notes_on_the_results": {"warnings": ["Alone, the slab of RuSi has states deep in its gap, as a face that isn't fully reconstructed does. Its bare levels, the dipole and the work may therefore be far from a real surface's, and so may the line-up where the crystals hardly bond.", "The Fermi level has reached r²SCAN's own valence band, whose carriers hold it back, so the barriers are less sure. The edges are read just behind the relaxed atoms."]}, "run_times": ["structure search with the learned potential PET-MAD and D3 (128 atoms): 185 s on 16 vCPUs (AMD EPYC).", "r²SCAN+rVV10 potentials and edges of a bulk crystal in our DFT code (8 atoms): 6 s on 16 vCPUs (AMD EPYC).", "HSE06 band edges of a bulk crystal in our DFT code (8 atoms): 9 s on 16 vCPUs (AMD EPYC).", "r²SCAN+rVV10 relaxation of a slab in our DFT code, 7 runs (48 to 128 atoms): 56 to 584 s each on 16 vCPUs (AMD EPYC).", "r²SCAN+rVV10 single point of a slab in our DFT code, 6 runs (48 to 128 atoms): 52 to 438 s each on 16 vCPUs (AMD EPYC).", "r²SCAN+rVV10 single point of a slab in our DFT code (128 atoms): 263 s on 60 vCPUs (Intel Xeon)."]}